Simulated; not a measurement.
{"material": "P6/mmm BaAg₅(10-10) on Fm-3m LaAs(100)", "family": "metals on semiconductors and insulators", "design": {"substrate": "LaAs", "film": "BaAg5", "fit": 1}, "method": "Our DFT code. r²SCAN+rVV10 with PAW at 480 eV and a dipole correction, on two stoichiometric slabs that meet at one interface, in vacuum. A metal's slab is about 12 Å thick, and another's about 18 to 22 Å, or less in the densest crystals. The learned potential PET-MAD, with D3, thins the strained film, relaxes each slab's far face, and searches the placings of a few stored endings. It moves a magnetic metal, and some other magnets, only as a whole, and those thin as a usual metal does. For up to three pairs of endings, DFT then relaxes up to 6 Å on each side of the interface, with the rest of the film rigid, and the same atoms of each slab alone. The values are those of the pair with the highest work of separation less the cost of its two cuts, which is the potential's less what the bare slabs gain in DFT. Band edges are the unstrained bulk crystals' in HSE06, plus spin–orbit shifts from r²SCAN in VASP where an element is as heavy as Cu (in a magnet, only with Se, Br, Te or I). They are lined up by the atoms' potentials in each slab's middle, and followed to the interface along any field there. Where a metal's carriers enter r²SCAN's own bands, they are read just behind the relaxed atoms. The crystals were relaxed once beforehand in VASP's r²SCAN+rVV10, and PET-MAD ranked their faces.", "check_against_measurements": {"summary": "The barriers were compared with published measurements on 249 pairs, whatever face was measured and with a pair's two barriers related by its measured gap, and were 0.45 eV off for electrons and 0.53 for holes (root mean square), with the largest misses on wide gaps. Their differences between two substrates under one metal beat predicting none, though for electrons only narrowly without the gaps of over 5 eV, but those between two metals on one substrate didn't: they were 0.44 eV off against 0.38, though 70% of those measured at 0.2 eV or more had the right sign. The works were compared with those of 62 pairs, mostly from liquid drops on ceramics or glass and then raised by 28% (the median by which the solid metals' calculated surface energies exceed their liquids' measured surface tensions), and were 0.76 J/m² too high on average, most of all on nitrides, SiC and diamond, and their differences were worse than predicting none (1.04 against 0.54 J/m²). The dipole is unchecked. Where two metals' barriers were calculated to differ by 0.65 eV or more, the measured difference was typically a third of that, so a ranking of metals is the calculation's, and may not hold in real contacts. The 25 electron barriers that were calculated at 0.6 eV or less, with 1.5 eV or more for holes, were 0.5 eV too low on average. About a fifth of the library was added after this comparison: most of its magnets, ordered alloys and semimetals, every crystal of over 24 atoms, and those with Pr, Nd or a noble gas. Eleven electron barriers with those metals, seven of them Cr's, were then 0.77 eV off, or 0.43 without Cr on BN, which was 2.2 eV too low. Three more were stopped unfinished.", "properties": {"electron barrier": {"bar": "missed, with an error in a change of substrate of 0.63 eV, against a bar of 0.40 and 1.31 for predicting no change", "least_change_taken_as_resolved": "0.65 eV"}, "hole barrier": {"bar": "missed, with an error in a change of substrate of 0.80 eV, against a bar of 0.40 and 1.71 for predicting no change", "least_change_taken_as_resolved": "0.8 eV"}}, "failed": {"a barrier's change between two metals on one substrate": "an error of 0.44 eV, against a bar of 0.40 and 0.38 for predicting no change", "work of separation": "an error in a change of 1.04 J/m², against a bar of 0.45 and 0.54 for predicting no change"}}, "known_limit": "Against measurements of liquid metals on crystals with a gap, this method's works of separation did worse than predicting no change. They are those of ideal, clean faces, and can be many times the measured ones, above all on diamond, SiC and nitrides. Our DFT code often warns that a k-mesh, which is shifted off Γ, lacks the crystal's symmetry. For 107 bulk crystals with that warning, the HSE06 gaps were within 0.1 eV of VASP's. Its effect on the slabs is untested.", "no_result": "LaAs has no gap in HSE06 with spin–orbit coupling.", "run_times": ["structure search with the learned potential PET-MAD and D3 (118 atoms): 181 s on 16 vCPUs (AMD EPYC).", "r²SCAN+rVV10 potentials and edges of a bulk crystal in our DFT code (2 atoms): 5 s on 16 vCPUs (AMD EPYC).", "HSE06 band edges of a bulk crystal in our DFT code (2 atoms): 5 s on 16 vCPUs (AMD EPYC)."]}